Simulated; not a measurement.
{"series": "Adsorption of SiH2I2 on rutile TiO₂(110)", "what_changes": "how the surface is ended", "about": "These values are gathered from the members' own records, and the series may have further members that aren't given here. A pair of members is compared in the methods that have both. The methods disagree on it if two put it in opposite orders, each by more than any stated margin, and it's otherwise too close to tell if one is within that margin. Signs are counted likewise. A percentage is null where the mean size is within the margin. Agreement between methods doesn't show that they're right.", "quantities": [{"quantity": "adsorption energy, in eV", "methods_and_checks": ["Plane-wave PAW DFT, with one adsorbate in a periodic slab's cell. A learned potential proposed the poses, r²SCAN+rVV10 relaxed the best, and the other functionals took its lowest structure, which they relaxed again on metals and left as it was elsewhere, so another form may be lower in them. Each value is for the lowest structure found in which the adsorbate stays whole, counted from the clean slab and the free adsorbate, and is negative for binding. A member that reacted in every start, or in effect in its lowest structure, is missing. Reactions weren't searched for and no barrier was calculated, so a member with no remark on a lower product may be only metastable too. Members can also differ in their cell, as each one's coverage shows, and unlike surfaces in their slab's thickness and in how fully they're ended."], "members": [{"member": "bare rutile TiO₂(110)", "note": "0.9 per nm²; I bonded to the surface's Ti at 3.30 Å; the search also met a lower product of a reaction, at -2.28 eV in r²SCAN+rVV10; its class is unchecked against measurements", "r²SCAN+rVV10": -0.9, "rev-vdW-DF2": -0.76, "RPBE-D3": -0.8, "HSE06-D3": -1.27, "ωB97M-V": -1.01}, {"member": "chlorinated rutile TiO₂(110), with 2.6 terminal Cl and 2.6 bridging Cl per nm²", "note": "0.9 per nm²; I bonded to the surface's Ti at 3.29 Å; its class is unchecked against measurements", "r²SCAN+rVV10": -0.81, "rev-vdW-DF2": -0.69, "RPBE-D3": -0.68, "HSE06-D3": -1.16, "ωB97M-V": -0.93}, {"member": "fluorinated rutile TiO₂(110), with 5.2 terminal F and 5.2 bridging F per nm²", "note": "0.9 per nm²; no bond to the surface; counted from a metastable form of the clean slab; the search also met a lower product of a reaction, at -1.90 eV in r²SCAN+rVV10; that product may have a partly filled band, so its energy may depend more than usual on the coverage; its class is unchecked against measurements; its own record has a doubt", "r²SCAN+rVV10": -0.43, "rev-vdW-DF2": -0.36, "RPBE-D3": -0.45, "HSE06-D3": -0.67}], "agreement": {"margin": 0.05, "all methods": {"on_each_member's_sign": {"agree": 3, "disagree": 0}, "on_each_pair's_order": {"agree": 3, "disagree": 0}}, "rev-vdW-DF2 against r²SCAN+rVV10": {"on_each_member's_sign": {"agree": 3, "disagree": 0}, "on_each_pair's_order": {"agree": 3, "disagree": 0}, "mean_difference": 0.11, "mean_absolute_difference_as_percent_of_the_mean_size": 15.4, "mean_absolute_difference_in_changes_between_members_as_percent_of_their_mean_size": 14.9}, "RPBE-D3 against r²SCAN+rVV10": {"on_each_member's_sign": {"agree": 3, "disagree": 0}, "on_each_pair's_order": {"agree": 3, "disagree": 0}, "mean_difference": 0.07, "mean_absolute_difference_as_percent_of_the_mean_size": 11.7, "mean_absolute_difference_in_changes_between_members_as_percent_of_their_mean_size": 31.9}, "HSE06-D3 against r²SCAN+rVV10": {"on_each_member's_sign": {"agree": 3, "disagree": 0}, "on_each_pair's_order": {"agree": 3, "disagree": 0}, "mean_difference": -0.32, "mean_absolute_difference_as_percent_of_the_mean_size": 44.9, "mean_absolute_difference_in_changes_between_members_as_percent_of_their_mean_size": 27.7}, "ωB97M-V against r²SCAN+rVV10": {"on_each_member's_sign": {"agree": 2, "disagree": 0}, "on_each_pair's_order": {"agree": 1, "disagree": 0}, "mean_difference": -0.115, "mean_absolute_difference_as_percent_of_the_mean_size": 13.5, "mean_absolute_difference_in_changes_between_members_as_percent_of_their_mean_size": 11.1}}}]}